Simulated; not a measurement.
{"material": "P-62m Pd₂Ge(10-11) on P-4m2 HgCdTe₂(001) [zincblende (100)]", "family": "metals on semiconductors and insulators", "design": {"substrate": "HgCdTe2", "film": "Pd2Ge", "fit": 1}, "method": "One abrupt interface between two stoichiometric slabs in vacuum, at 0 K, with the film strained to the substrate. Indices are on the axes of each space group's standard setting. Each crystal was relaxed beforehand in r²SCAN+rVV10 in VASP. The learned potential PET-MAD ranked its faces and endings, and with D3 chose the arrangement, and but for magnetic metals and some other magnets set the film's thinning and inner displacements and each slab's far face, which DFT holds as they are. r²SCAN+rVV10 in our DFT code (PAW, 480 eV, dipole correction) relaxed up to 6 Å on each side of the interface, and the same atoms of each slab alone, for up to three pairs of endings. The values are those of the pair with the highest work of separation less the cost of its two cuts, which is the potential's less what the bare slabs gain in DFT. Band edges are those of the unstrained bulk crystals in HSE06, plus any spin–orbit shift from r²SCAN in VASP, lined up by the atoms' potentials in each slab's middle, and followed to the interface along any field there.", "check_against_measurements": {"summary": "The barriers were compared with published measurements on 249 pairs, whatever face was measured and with a pair's two barriers related by its measured gap, and were 0.45 eV off for electrons and 0.53 for holes (root mean square), with the largest misses on wide gaps. Their differences between two substrates under one metal beat predicting none, though for electrons only narrowly without the gaps of over 5 eV, but those between two metals on one substrate didn't: they were 0.44 eV off against 0.38, though 70% of those measured at 0.2 eV or more had the right sign. The works were compared with those of 62 pairs, mostly from liquid drops on ceramics or glass and then raised by 28% (the median by which the solid metals' calculated surface energies exceed their liquids' measured surface tensions), and were 0.76 J/m² too high on average, most of all on nitrides, SiC and diamond, and their differences were worse than predicting none (1.04 against 0.54 J/m²). The dipole is unchecked. Where two metals' barriers were calculated to differ by 0.65 eV or more, the measured difference was typically a third of that, so a ranking of metals is the calculation's, and may not hold in real contacts. The 25 electron barriers that were calculated at 0.6 eV or less, with 1.5 eV or more for holes, were 0.5 eV too low on average. About a fifth of the library was added after this comparison: most of its magnets, ordered alloys and semimetals, every crystal of over 24 atoms, and those with Pr, Nd or a noble gas. Eleven electron barriers with those metals, seven of them Cr's, were then 0.77 eV off, or 0.43 without Cr on BN, which was 2.2 eV too low. Three more were stopped unfinished.", "properties": {"electron barrier": {"bar": "missed, with an error in a change of substrate of 0.63 eV, against a bar of 0.40 and 1.31 for predicting no change", "least_change_taken_as_resolved": "0.65 eV"}, "hole barrier": {"bar": "missed, with an error in a change of substrate of 0.80 eV, against a bar of 0.40 and 1.71 for predicting no change", "least_change_taken_as_resolved": "0.8 eV"}}, "failed": {"a barrier's change between two metals on one substrate": "an error of 0.44 eV, against a bar of 0.40 and 0.38 for predicting no change", "work of separation": "an error in a change of 1.04 J/m², against a bar of 0.45 and 0.54 for predicting no change"}}, "warnings": ["Spin–orbit coupling may close or invert HgCdTe₂'s gap, which these edges don't allow for, so they may be out by a few tenths of an eV.", "Under this face, HgCdTe₂'s ordered cell has planes with unlike shares of Hg and Cd, where a random alloy's are alike. So its bare levels and the values belong to this ordering and ending, and needn't be the alloy's.", "HgCdTe₂ is a small ordered cell, which stands for a crystal whose mixed atoms are usually disordered. Its gap and band edges may differ from a random one's by a few tenths of an eV.", "Nothing tests how far the two crystals would react in time, or whether this interface could be grown. Other faces, endings or oxygen contents can give very different values."], "caution": "Some of these results are doubtful; see the notes after them.", "substrate": {"formula": "HgCdTe2", "space_group": "P-4m2", "lattice_lengths_A": [4.609, 4.609, 6.555], "face": "(001)", "cells_in_the_ending": 2, "outer_planes_before_relaxing": "Hg, Te₂ at 1.6 Å", "on_the_relaxed_bare_face": "each element's outermost atom lies at a depth of 0.0 Å for Hg, 0.1 Å for Te and 1.8 Å for Cd", "hse06_gap_eV": 0.43, "r2scan_rvv10_gap_without_spin_orbit_coupling_eV": 0.29, "spin_orbit_coupling_included": true, "bare_ionisation_energy_eV": 5.08, "bare_electron_affinity_eV": 4.64}, "film": {"formula": "Pd2Ge", "space_group": "P-62m", "lattice_lengths_A": [6.668, 6.668, 3.485], "face": "(10-11)", "cells_in_the_ending": 1, "outer_planes_before_relaxing": "Pd, Pd at 0.3 Å, PdGe at 0.9 Å, PdGe at 1.5 Å", "on_the_relaxed_bare_face": "each element's outermost atom lies at a depth of 0.0 Å for Pd and 0.8 Å for Ge", "note": "The lattice lengths are the unstrained crystal's, and the bare levels the strained film's.", "bare_work_function_eV": 4.57}, "fit": "2 cells of Pd₂Ge(10-11) on 4 of HgCdTe₂(001), with [1-210] along [110], in 85.0 Å² and 136 atoms; the film is strained by −2.2% and −3.4% in the plane and +3.9% along its normal", "values": {"electron_barrier_eV": -0.22, "hole_barrier_eV": 0.65, "work_of_separation_J_per_m2": 1.21, "shortest_distance_across_A": 2.65, "interface_dipole_eV": 0.14}, "standard_errors": {"electron_barrier_eV": 0.22, "hole_barrier_eV": 0.22, "interface_dipole_eV": 0.22}, "definitions": {"electron_barrier_eV": "The substrate's conduction edge less the Fermi level.", "hole_barrier_eV": "The Fermi level less the substrate's valence edge.", "work_of_separation_J_per_m2": "The energy to part the interface into two relaxed slabs, with the film still strained.", "shortest_distance_across_A": "The shortest distance between an atom of the substrate and one of the film.", "interface_dipole_eV": "How far joining raises the film's levels against the substrate's, from where a common vacuum level puts them.", "standard_errors": "Rough allowances for tied endings, a field in a slab, charge in r²SCAN's bands or a semimetal's gap on the k-mesh. They aren't statistical, and leave out the method's own error."}, "search": ["the learned potential PET-MAD, with D3's dispersion, relaxed 48 placings of 3 pairs of endings, and has a work of separation of 1.27 J/m² for this one", "HgCdTe₂(001) is made neutral by a partly filled outer plane, and ends, before relaxing and in 2 cells of its face, in Hg, Te₂ at 1.6 Å", "Pd₂Ge ends, before relaxing and in one cell of its face, in Pd, Pd at 0.3 Å, PdGe at 0.9 Å, PdGe at 1.5 Å", "HgCdTe₂'s indices are on its ordered cell's axes, and its (001) is the (100) face of its parent zincblende"], "other_endings": ["in the same DFT with Pd₂Ge ending in Pd, PdGe at 0.6 Å, PdGe at 1.2 Å, PdGe at 1.8 Å, which ranks 0.32 J/m² behind: electron barrier −0.17 eV, hole barrier 0.60 eV, dipole +0.07 eV and work of separation 0.89 J/m², with a bare work function of 4.54 eV for Pd₂Ge and Pd–Te nearest across (its joined cell's furthest atom, of Hg, moved 1.46 Å; less sure, for charge in r²SCAN's own bands, a negative barrier, a rearranged joined cell and a rearranged bare slab)", "in the same DFT with Pd₂Ge ending in PdGe, PdGe at 0.7 Å, PdGe at 1.3 Å, Pd at 1.9 Å, which ranks 0.52 J/m² behind: electron barrier −0.08 eV, hole barrier 0.51 eV, dipole −0.02 eV and work of separation 0.72 J/m², with a bare work function of 4.54 eV for Pd₂Ge and Ge–Hg nearest across (its joined cell's furthest atom, of Hg, moved 1.26 Å; less sure, for charge in r²SCAN's own bands, a negative barrier, a rearranged joined cell and a rearranged bare slab)"], "bonding": "shortest distance across 2.65 Å (Pd–Hg, the film's atom first); contacts within 1.17 times their covalent radii and 0.7 Å of both atoms' shortest: Pd–Hg 7.1 per nm² at 2.65–2.99 Å, Pd–Te 9.4 per nm² at 2.66–2.97 Å, Pd–Cd 1.2 per nm² at 2.87 Å, Ge–Te 1.2 per nm² at 3.02 Å", "structure": {"cell_A": [[4.609, 4.609, 0.0], [-9.218, 9.218, 0.0], [0.0, 0.0, 50.4]], "symbols": "Hg Te Te Cd Cd Te Te Hg Hg Te Te Cd Cd Te Te Hg Hg Te Te Cd Cd Te Te Hg Hg Te Te Cd Cd Te Te Hg Hg Te Te Cd Cd Te Te Hg Hg Te Te Cd Cd Te Te Hg Hg Te Te Cd Cd Te Te Hg Hg Te Te Cd Cd Te Te Hg Pd Pd Ge Pd Ge Ge Pd Pd Pd Pd Pd Ge Pd Ge Ge Pd Pd Pd Pd Pd Ge Pd Ge Ge Pd Pd Pd Pd Pd Ge Pd Ge Ge Pd Pd Pd Pd Pd Ge Pd Ge Ge Pd Pd Pd Pd Pd Ge Pd Ge Ge Pd Pd Pd Pd Pd Ge Pd Ge Ge Pd Pd Pd Pd Pd Ge Pd Ge Ge Pd Pd Pd", "substrate_atoms": 64, "positions_from_the_learned_potential_A": [[0.0, 0.0, 6.93], [0.0, 6.58, 7.03], [-0.0, 2.63, 7.04], [-6.91, 11.51, 8.73], [2.3, 6.9, 8.74], [2.32, 4.6, 10.37], [-2.32, 4.6, 10.37], [0.0, 0.0, 12.02], [0.0, 4.61, 12.02], [-0.0, 6.91, 13.66], [0.0, 2.3, 13.66], [2.3, 2.3, 15.29], [2.3, 6.91, 15.29], [2.3, 4.61, 16.93], [-2.3, 4.61, 16.93], [0.0, 0.0, 18.57], [0.0, 4.61, 18.57], [-0.0, 6.91, 20.22], [0.0, 2.3, 20.22], [2.3, 2.3, 21.85], [2.3, 6.91, 21.85], [2.3, 4.61, 23.48], [-2.3, 4.61, 23.48], [0.0, 0.0, 25.13], [0.0, 4.61, 25.13], [-0.17, 6.92, 26.78], [-0.02, 2.31, 26.8], [-6.9, 11.48, 28.39], [2.16, 6.96, 28.25], [2.32, 4.68, 29.92], [-2.24, 4.57, 30.08], [0.05, 3.05, 31.03], [-4.61, 4.61, 6.93], [-4.61, 11.19, 7.03], [-4.61, 7.24, 7.04], [-2.3, 6.91, 8.73], [-2.31, 11.51, 8.74], [-2.29, 9.21, 10.37], [-6.93, 9.21, 10.37], [-4.61, 4.61, 12.02], [-4.61, 9.22, 12.02], [-4.61, 11.52, 13.66], [-4.61, 6.91, 13.66], [-2.3, 6.91, 15.29], [-2.3, 11.52, 15.29], [-2.3, 9.22, 16.93], [-6.91, 9.22, 16.93], [-4.61, 4.61, 18.57], [-4.61, 9.22, 18.57], [-4.61, 11.52, 20.22], [-4.61, 6.91, 20.22], [-2.3, 6.91, 21.85], [-2.3, 11.52, 21.85], [-2.3, 9.22, 23.48], [-6.91, 9.22, 23.48], [-4.61, 4.61, 25.13], [-4.61, 9.22, 25.13], [-4.6, 11.51, 26.78], [-4.52, 6.92, 26.81], [-2.36, 7.06, 28.6], [-6.86, 6.88, 28.29], [-1.76, 9.32, 30.3], [-6.82, 9.14, 30.02], [-3.94, 11.1, 30.86], [-6.01, 9.88, 43.47], [-3.47, 8.92, 43.14], [-5.4, 7.46, 43.06], [-3.31, 6.21, 42.42], [-1.34, 8.04, 42.71], [-4.26, 10.9, 42.02], [-7.44, 8.2, 41.8], [-1.65, 10.32, 41.49], [-6.48, 10.89, 40.93], [-4.85, 8.63, 40.67], [-2.23, 7.73, 40.3], [-4.15, 6.21, 39.96], [-4.26, 11.84, 39.45], [-7.06, 9.05, 39.44], [-2.97, 9.6, 38.99], [-6.12, 6.9, 38.72], [-0.54, 8.96, 38.19], [-5.14, 9.58, 37.92], [-3.5, 7.32, 37.61], [-7.82, 8.61, 37.11], [-5.16, 11.79, 36.91], [-2.89, 10.45, 36.4], [-5.66, 7.68, 36.39], [-1.66, 8.3, 35.79], [-4.73, 5.59, 35.48], [-6.07, 9.93, 35.23], [-3.87, 8.23, 34.74], [-4.47, 12.98, 34.54], [-6.53, 7.27, 34.08], [-3.88, 10.48, 33.87], [-1.59, 9.14, 33.26], [-4.43, 6.46, 33.03], [-7.31, 9.31, 33.0], [-5.86, 11.26, 32.69], [-4.98, 8.69, 32.07], [-2.5, 7.02, 31.54], [0.91, 7.58, 43.47], [-1.17, 2.01, 43.14], [1.51, 5.16, 43.06], [3.6, 3.9, 42.42], [0.97, 1.13, 42.71], [-1.96, 3.99, 42.02], [-0.53, 5.89, 41.8], [0.66, 3.41, 41.49], [0.43, 8.59, 40.93], [2.06, 6.32, 40.67], [0.07, 0.81, 40.3], [2.76, 3.9, 39.96], [-1.95, 4.93, 39.45], [-0.15, 6.74, 39.44], [-0.67, 2.69, 38.99], [0.8, 4.6, 38.72], [1.76, 2.04, 38.19], [1.77, 7.28, 37.92], [3.41, 5.01, 37.61], [-0.95, 6.36, 37.08], [-2.87, 4.86, 36.85], [-0.61, 3.61, 36.39], [1.17, 5.42, 36.37], [0.65, 1.39, 35.95], [2.15, 3.31, 35.6], [0.73, 7.61, 35.02], [3.04, 6.0, 34.92], [-2.12, 6.11, 34.35], [0.42, 4.99, 33.96], [-1.61, 3.62, 33.88], [0.68, 2.21, 33.48], [2.63, 4.23, 33.2], [-0.29, 6.95, 32.68], [-3.47, 4.33, 32.41], [2.31, 6.42, 32.15], [-4.63, 13.79, 31.52]], "relaxed_positions_A": [[0.0, 0.0, 6.93], [0.0, 6.58, 7.03], [-0.0, 2.63, 7.04], [-6.91, 11.51, 8.73], [2.3, 6.9, 8.74], [2.32, 4.6, 10.37], [-2.32, 4.6, 10.37], [0.0, 0.0, 12.02], [0.0, 4.61, 12.02], [0.0, 6.91, 13.66], [0.0, 2.3, 13.66], [2.3, 2.3, 15.29], [2.3, 6.91, 15.29], [2.3, 4.61, 16.93], [-2.3, 4.61, 16.93], [0.0, 0.0, 18.57], [0.0, 4.61, 18.57], [0.0, 6.91, 20.22], [0.0, 2.3, 20.22], [2.3, 2.3, 21.85], [2.3, 6.91, 21.85], [2.3, 4.61, 23.48], [-2.3, 4.61, 23.48], [0.0, 0.0, 25.13], [0.0, 4.61, 25.13], [-0.24, 6.91, 26.76], [-0.01, 2.31, 26.78], [-6.92, 11.43, 28.44], [2.12, 6.94, 28.19], [2.33, 4.69, 29.88], [-2.25, 4.48, 30.08], [0.07, 2.94, 30.94], [-4.61, 4.61, 6.93], [-4.61, 11.19, 7.03], [-4.61, 7.24, 7.04], [-2.3, 6.91, 8.73], [-2.31, 11.51, 8.74], [-2.29, 9.21, 10.37], [-6.93, 9.21, 10.37], [-4.61, 4.61, 12.02], [-4.61, 9.22, 12.02], [-4.61, 11.52, 13.66], [-4.61, 6.91, 13.66], [-2.3, 6.91, 15.29], [-2.3, 11.52, 15.29], [-2.3, 9.22, 16.93], [-6.91, 9.22, 16.93], [-4.61, 4.61, 18.57], [-4.61, 9.22, 18.57], [-4.61, 11.52, 20.22], [-4.61, 6.91, 20.22], [-2.3, 6.91, 21.85], [-2.3, 11.52, 21.85], [-2.3, 9.22, 23.48], [-6.91, 9.22, 23.48], [-4.61, 4.61, 25.13], [-4.61, 9.22, 25.13], [-4.63, 11.5, 26.76], [-4.53, 6.91, 26.79], [-2.41, 7.03, 28.67], [-6.88, 6.81, 28.26], [-1.72, 9.28, 30.28], [-6.77, 9.06, 30.02], [-3.99, 11.1, 30.74], [-6.0, 9.91, 43.47], [-3.47, 8.95, 43.14], [-5.4, 7.49, 43.06], [-3.31, 6.23, 42.41], [-1.33, 8.07, 42.71], [-4.26, 10.93, 42.02], [-7.44, 8.22, 41.8], [-1.64, 10.35, 41.49], [-6.48, 10.92, 40.92], [-4.85, 8.66, 40.67], [-2.23, 7.75, 40.3], [-4.15, 6.24, 39.96], [-4.25, 11.87, 39.45], [-7.06, 9.08, 39.44], [-2.97, 9.63, 38.98], [-6.11, 6.93, 38.72], [-0.54, 8.98, 38.19], [-5.14, 9.61, 37.92], [-3.5, 7.34, 37.61], [-7.83, 8.65, 37.09], [-5.15, 11.81, 36.9], [-2.89, 10.48, 36.41], [-5.67, 7.72, 36.39], [-1.66, 8.31, 35.78], [-4.76, 5.62, 35.49], [-6.08, 9.97, 35.2], [-3.87, 8.27, 34.76], [-4.46, 13.02, 34.51], [-6.54, 7.33, 34.06], [-3.85, 10.51, 33.91], [-1.59, 9.17, 33.25], [-4.44, 6.47, 33.04], [-7.3, 9.36, 32.97], [-5.79, 11.28, 32.68], [-4.91, 8.72, 32.09], [-2.5, 7.03, 31.54], [0.91, 7.61, 43.47], [-1.16, 2.03, 43.14], [1.52, 5.18, 43.06], [3.61, 3.93, 42.41], [0.97, 1.16, 42.71], [-1.96, 4.02, 42.02], [-0.52, 5.92, 41.8], [0.66, 3.43, 41.49], [0.43, 8.62, 40.92], [2.07, 6.35, 40.67], [0.08, 0.84, 40.3], [2.77, 3.93, 39.96], [-1.95, 4.96, 39.45], [-0.14, 6.77, 39.44], [-0.66, 2.71, 38.98], [0.8, 4.63, 38.72], [1.77, 2.07, 38.19], [1.77, 7.31, 37.92], [3.41, 5.04, 37.61], [-0.94, 6.38, 37.07], [-2.88, 4.9, 36.85], [-0.61, 3.63, 36.39], [1.2, 5.46, 36.37], [0.64, 1.42, 35.93], [2.16, 3.34, 35.6], [0.79, 7.68, 35.07], [3.06, 6.02, 34.87], [-2.15, 6.11, 34.38], [0.41, 5.07, 34.0], [-1.55, 3.63, 33.89], [0.74, 2.3, 33.45], [2.58, 4.21, 33.2], [-0.31, 7.0, 32.72], [-3.43, 4.34, 32.46], [2.28, 6.4, 32.12], [-4.67, 13.84, 31.52]], "largest_force_eV_per_A": 0.021}, "notes_on_the_results": {"known_limit": "Against measurements of liquid metals on crystals with a gap, this method's works of separation did worse than predicting no change. They are those of ideal, clean faces, and can be many times the measured ones, above all on diamond, SiC and nitrides. ", "warnings": ["HgCdTe₂'s bare levels, and so the dipole, are those of its partly filled plane, and may be far from a real surface's. So may the line-up, where the crystals hardly bond.", "The Fermi level has reached r²SCAN's own conduction band, whose carriers hold it back, so the barriers are less sure. The edges are read just behind the relaxed atoms.", "A negative barrier's size isn't reliable, since the edges were corrected after the charge had settled, and the k-mesh misses the band's extremum. It means that there is little or no barrier, and that the other is about the gap.", "The joined cell has rearranged, moving an atom of Hg in HgCdTe₂ by 2.2 Å, and another search could end elsewhere.", "Alone, the slab of HgCdTe₂ has rearranged, moving an atom of Hg by 1.5 Å. Its bare levels are that slab's, and the work is measured against it."]}, "run_times": ["structure search with the learned potential PET-MAD and D3 (136 atoms): 466 s on 16 vCPUs (AMD EPYC).", "r²SCAN+rVV10 potentials and edges of a bulk crystal in our DFT code (4 atoms): 4 s on 16 vCPUs (AMD EPYC).", "HSE06 band edges of a bulk crystal in our DFT code (4 atoms): 8 s on 16 vCPUs (AMD EPYC).", "r²SCAN+rVV10 relaxation of a slab in our DFT code, 7 runs (64 to 136 atoms): 97 to 1,085 s each on 16 vCPUs (AMD EPYC).", "r²SCAN+rVV10 single point of a slab in our DFT code, 3 runs (136 atoms): 381 to 926 s each on 60 vCPUs (Intel Xeon).", "r²SCAN+rVV10 single point of a slab in our DFT code, 4 runs (64 to 72 atoms): 130 to 219 s each on 16 vCPUs (AMD EPYC)."]}